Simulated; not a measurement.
{"material": "amorphous Si₅₄Mg₃₀Al₁₆ oxide", "family": "silicate, aluminate and oxynitride glasses", "design": {"Al": 16, "Mg": 30, "Sr": 0, "La": 0, "Y": 0, "Sc": 0, "Ta": 0, "Ti": 0, "nitrogen": 0}, "nominal_atomic_percent": {"Si": 20.61, "Mg": 11.45, "Al": 6.11, "O": 61.83}, "method": "One small cell of this glass, which a learned potential quenched from the melt. r²SCAN in the DFT code relaxed the atoms without spin, in a cell whose volume the potential had set, and HSE06 was run on the result. A gap lies between a cell's highest filled and lowest empty levels at Γ, so tail and defect states count. The formation energy is from the elements' crystals and O₂ and N₂ molecules, with no correction. The quench is many orders of magnitude faster than any real melt's, and the glass has no hydrogen or pores, so a deposited film may be denser or lighter. This composition may crystallise or unmix when it is really melted.", "check_against_measurements": "None of these values has been checked against measurements.", "atoms_in_the_cell": {"Al": 4, "Mg": 9, "O": 49, "Si": 17}, "shows_crystalline_order": false, "formation_energy_ev_per_atom": -2.935, "r2scan_gap_ev": 4.338, "hse06_gap_ev": 5.452, "relaxation": {"converged": true, "steps": 6, "energy_change_ev": -0.078, "largest_force_left_ev_per_angstrom": 0.032}, "structure_from_the_learned_potential": {"cubic_cell_side_angstrom": 10.171, "positions_angstrom": {"Al": [[6.626, 4.044, 8.607], [9.017, 6.686, 8.853], [2.923, 5.204, 8.385], [5.802, 9.489, 2.365]], "Mg": [[8.462, 3.392, 3.37], [5.987, 8.0, 5.263], [0.513, 1.991, 1.24], [9.88, 9.013, 0.057], [6.736, 5.808, 2.655], [3.457, 5.941, 5.731], [0.448, 8.203, 2.645], [6.172, 1.316, 4.486], [1.081, 5.573, 0.682]], "O": [[3.864, 8.5, 1.956], [9.009, 9.053, 1.803], [1.222, 5.04, 8.097], [2.282, 10.041, 5.038], [5.53, 2.743, 8.06], [3.694, 1.608, 6.417], [7.788, 2.856, 9.713], [8.224, 5.178, 9.29], [7.789, 8.107, 5.798], [9.659, 0.862, 9.821], [2.242, 1.975, 2.15], [9.707, 3.8, 6.451], [0.268, 1.38, 5.847], [7.087, 0.364, 9.122], [8.529, 1.748, 7.534], [6.25, 8.924, 0.794], [1.368, 5.528, 5.455], [10.111, 4.276, 3.681], [0.19, 8.852, 6.198], [3.156, 8.338, 9.642], [5.077, 9.862, 5.23], [9.788, 7.006, 4.383], [4.723, 5.793, 1.943], [8.106, 8.165, 9.101], [7.214, 10.162, 3.32], [1.415, 9.231, 1.218], [3.326, 6.92, 4.064], [4.912, 0.931, 2.679], [3.421, 9.268, 7.21], [7.185, 4.776, 4.214], [9.563, 6.471, 7.014], [5.553, 8.376, 8.467], [5.585, 4.857, 9.791], [5.798, 7.738, 3.223], [1.154, 6.324, 2.546], [7.83, 4.504, 1.695], [0.139, 7.026, 9.937], [8.019, 2.19, 4.99], [5.393, 3.314, 5.448], [3.517, 6.718, 7.685], [4.428, 3.154, 1.309], [3.537, 4.194, 7.076], [10.039, 9.852, 3.866], [7.056, 4.662, 7.017], [10.159, 3.852, 0.534], [3.613, 0.539, 0.526], [5.404, 6.075, 5.557], [3.003, 5.057, 10.159], [9.074, 1.647, 2.367]], "Si": [[0.568, 5.677, 3.921], [2.945, 9.245, 0.779], [3.752, 1.693, 1.736], [8.332, 1.384, 9.075], [6.339, 4.743, 5.583], [9.281, 7.679, 5.817], [8.774, 0.121, 2.81], [6.732, 8.98, 9.45], [8.587, 4.127, 0.341], [0.68, 10.118, 5.273], [4.533, 2.922, 6.833], [3.949, 8.183, 8.259], [0.392, 5.099, 6.75], [9.122, 2.3, 6.155], [4.266, 7.161, 2.839], [4.439, 4.654, 0.706], [3.654, 0.054, 5.93]]}}, "structure_relaxed_by_dft": {"cubic_cell_side_angstrom": 10.171, "positions_angstrom": {"Al": [[6.601, 4.026, 8.599], [9.015, 6.686, 8.867], [2.936, 5.189, 8.394], [5.801, 9.495, 2.355]], "Mg": [[8.467, 3.396, 3.376], [5.991, 7.984, 5.262], [0.502, 2.001, 1.25], [9.902, 9.025, 0.049], [6.753, 5.817, 2.668], [3.456, 5.929, 5.726], [0.486, 8.246, 2.637], [6.191, 1.295, 4.518], [1.062, 5.559, 0.704]], "O": [[3.88, 8.531, 1.994], [9.029, 9.056, 1.8], [1.23, 5.027, 8.084], [2.269, 10.028, 5.052], [5.496, 2.727, 8.072], [3.693, 1.595, 6.41], [7.764, 2.857, 9.722], [8.204, 5.193, 9.314], [7.783, 8.107, 5.815], [9.648, 0.867, 9.837], [2.258, 1.989, 2.104], [9.705, 3.813, 6.414], [0.266, 1.377, 5.865], [7.084, 0.363, 9.107], [8.524, 1.778, 7.542], [6.249, 8.93, 0.776], [1.361, 5.54, 5.436], [10.104, 4.295, 3.631], [0.179, 8.845, 6.212], [3.198, 8.31, 9.67], [5.049, 9.832, 5.233], [9.754, 6.998, 4.381], [4.71, 5.793, 1.934], [8.118, 8.173, 9.105], [7.214, 10.144, 3.33], [1.445, 9.249, 1.196], [3.36, 6.936, 4.073], [4.915, 0.948, 2.689], [3.409, 9.258, 7.225], [7.209, 4.789, 4.234], [9.554, 6.462, 7.018], [5.567, 8.378, 8.433], [5.517, 4.885, 9.724], [5.828, 7.714, 3.209], [1.162, 6.359, 2.551], [7.796, 4.492, 1.695], [0.145, 7.026, 9.941], [8.023, 2.193, 4.989], [5.395, 3.303, 5.446], [3.525, 6.709, 7.693], [4.462, 3.153, 1.29], [3.549, 4.2, 7.064], [10.032, 9.842, 3.885], [7.039, 4.647, 7.021], [10.133, 3.856, 0.552], [3.669, 0.532, 0.516], [5.398, 6.07, 5.559], [2.968, 5.035, 0.003], [9.071, 1.638, 2.385]], "Si": [[0.548, 5.694, 3.904], [2.983, 9.257, 0.784], [3.769, 1.697, 1.719], [8.327, 1.388, 9.084], [6.336, 4.744, 5.584], [9.272, 7.673, 5.818], [8.768, 0.113, 2.813], [6.735, 8.984, 9.427], [8.566, 4.126, 0.342], [0.665, 10.112, 5.289], [4.53, 2.914, 6.826], [3.963, 8.169, 8.268], [0.404, 5.101, 6.734], [9.125, 2.306, 6.156], [4.285, 7.169, 2.837], [4.426, 4.656, 0.694], [3.639, 0.044, 5.941]]}}, "run_times": ["a learned potential's quench at 7 K/ps in LAMMPS, 4 melts to a run, 4 runs (398 to 401 atoms): 3,925 to 5,090 s each on 4 vCPUs (AMD EPYC).", "a learned potential's quench of 6 small cells in LAMMPS (79 atoms): 285 s on 4 vCPUs (AMD EPYC).", "r²SCAN relaxation, 6 runs (79 to 81 atoms): 26 to 62 s each on 16 vCPUs (Intel Xeon).", "r²SCAN single point, 6 runs (79 to 81 atoms): 8 to 13 s each on 16 vCPUs (Intel Xeon).", "HSE06 single point, 6 runs (79 to 81 atoms): 21 to 46 s each on 16 vCPUs (Intel Xeon)."]}